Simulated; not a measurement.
{"formula": "Ti4NbGa3", "space_group": "I4/mcm", "property": "plasma frequency and Fermi velocity", "method": {"name": "r²SCAN", "program": "The DFT code and BoltzTraP2 26.3.1", "known_error": "In our tests on 28 metals, its plasma frequencies missed the measured ones by 13% in the median and were mostly too high, most of all in the magnets Fe and FeSn, at 1.7 and 2.6 times the measured."}, "notes": ["BoltzTraP2 interpolated the bands from 1380 irreducible k-points. The sums over the Fermi surface are at 300 K, without spin–orbit coupling. The plasma frequency is Drude's, unscreened. All electrons are taken to have one mean free path λ, which isn't calculated. Correlations that make electrons heavier are left out.", "These are the figures of the magnetic order that is given, and can change much with that order.", "The remaining notes are on the crystal's structure and ground state.", "r²SCAN can give a metal moments that are too large, or that the real one lacks, and can choose the wrong order."], "caution": "The crystal's structure or ground state is in some doubt; see the notes after the results.", "values": {"plasma_frequency_eV": 2.48, "rms_fermi_velocity_1e5_m_per_s": 2.45, "resistivity_times_mean_free_path_1e-16_ohm_m2": 23.0, "lowest_plasma_frequency_eV": 1.84, "highest_plasma_frequency_eV": 3.42, "resistivity_times_mean_free_path_along_best_axis_1e-16_ohm_m2": 15.0, "resistivity_times_mean_free_path_along_worst_axis_1e-16_ohm_m2": 31.5, "spin_polarisation_of_current_percent": 39}, "structure": {"cell": {"a": 10.201, "c": 5.046}, "sites": [["Ti", "16k", 0.0761, 0.2231, 0], ["Nb", "4b", 0, 0.5, 0.25], ["Ga", "4a", 0, 0, 0.25], ["Ga", "8h", 0.1669, 0.6669, 0]], "relaxed_in": "r²SCAN", "starting_structure": "a guess, made by putting other elements into another crystal's structure, and relaxing or resizing it with learned potentials"}, "ground_state": {"method": "r²SCAN", "program": "dft", "energy_above_hull_meV_per_atom": 11, "magnetic_order": "ferromagnetic", "kind_of_order_is_decided_in_this_method": false}, "notes_on_the_results": {"notes": ["The plasma frequency is 1.84 eV in the ab plane and 3.42 along c, with a root mean square of 2.48.", "The resistivity times λ is 31.5 × 10⁻¹⁶ Ω m² in the ab plane and 15.0 along c, with a harmonic mean of 23.0.", "The mean plasma frequency is 2.07 eV for the majority spin and 1.37 eV for the minority spin, which add in squares. In these sums the two spins have 0.32 and 0.33 states per eV and atom, with root-mean-square velocities of 2.90 and 1.90 × 10⁵ m/s. With one relaxation time, the current's spin polarisation is 39%, in favour of the majority spin.", "The remaining notes are on the crystal's structure and ground state.", "The magnetic order is undecided, since the lowest states are too close to rank with confidence."]}, "run_times": {"this_property": ["r²SCAN single point with band energies, 11 runs (16 atoms, 360 k-points, spin-polarised): from 20 s (bands at 42 k-points) to 2.5 min (bands at 320 k-points) on 16 vCPUs, summing to 13 min.", "BoltzTraP2, band interpolation and Boltzmann transport, 5 runs (16 atoms): from 3 s (20 bands, 42 irreducible k-points) to 17 s (21 bands, 1,380 irreducible k-points) on 4 vCPUs (AMD EPYC), summing to 33 s.", "Together these used 3.4 vCPU-hours."]}}